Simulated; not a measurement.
{"material": "I4/mmm Ca₄As₂O(001) on C2/m MgV₂O₆(001)", "family": "junctions of semiconductors and insulators", "design": {"substrate": "MgV2O6", "film": "Ca4As2O", "fit": 1}, "method": "One abrupt interface between two stoichiometric slabs in vacuum, at 0 K, with the film strained to the substrate. Indices are on the axes of each space group's standard setting. Each crystal was relaxed beforehand in r²SCAN+rVV10 in VASP. The learned potential PET-MAD ranked its faces and endings, and with D3 chose the arrangement, and but for magnetic metals and some other magnets set the film's thinning and inner displacements and each slab's far face, which DFT holds as they are. r²SCAN+rVV10 in our DFT code (PAW, 480 eV, dipole correction) relaxed up to 6 Å on each side of the interface, and the same atoms of each slab alone, for up to three pairs of endings. The values are those of the pair with the highest work of separation less the cost of its two cuts, which is the potential's less what the bare slabs gain in DFT. Band edges are those of the unstrained bulk crystals in HSE06, plus any spin–orbit shift from r²SCAN in VASP, lined up by the atoms' potentials in each slab's middle, and followed to the interface along any field there.", "check_against_measurements": {"summary": "The valence offsets were compared with published measurements on 103 pairs, whatever face was measured, and the conduction offsets on 40, many of them derived from measured gaps. They were 0.91 and 0.93 eV off (root mean square). Half of the valence offsets were within 0.38 eV, but 19 missed by over 1 eV, and the worst by 3.9 eV. Sorted afterwards, those with a face that is said to be made neutral by a partly filled plane, or with a warning of a field, did no better than predicting no change, and those with a gap of over 6 eV were about 1.2 eV off. The work and the dipole are unchecked. About a fifth of the library was added after this comparison: most of its magnets, ordered alloys and semimetals, every crystal of over 24 atoms, and those with Pr, Nd or a noble gas.", "properties": {"valence offset": {"bar": "missed, with a mean error in a change of 0.92 eV, against a bar of 0.35 and 1.76 for predicting no change", "least_change_taken_as_resolved": "0.95 eV"}, "conduction offset": {"bar": "missed, with a mean error in a change of 0.70 eV, against a bar of 0.35 and 1.42 for predicting no change", "least_change_taken_as_resolved": "0.95 eV"}}}, "known_limit": "Our DFT code often warns that a k-mesh, which is shifted off Γ, lacks the crystal's symmetry. For 107 bulk crystals with that warning, the HSE06 gaps were within 0.1 eV of VASP's. Its effect on the slabs is untested.", "warnings": ["Nothing tests how far the two crystals would react in time, or whether this interface could be grown. Other faces, endings or oxygen contents can give very different values."], "caution": "Some of these results are doubtful; see the notes after them.", "substrate": {"formula": "MgV2O6", "space_group": "C2/m", "lattice_lengths_A": [9.242, 3.469, 6.634], "face": "(001)", "cells_in_the_ending": 1, "outer_planes_before_relaxing": "O, V at 0.5 Å, O at 0.9 Å, O at 2.0 Å", "on_the_relaxed_bare_face": "each element's outermost atom lies at a depth of 0.0 Å for O, 0.6 Å for V and 2.8 Å for Mg", "hse06_gap_eV": 3.98, "r2scan_rvv10_gap_without_spin_orbit_coupling_eV": 2.85, "spin_orbit_coupling_included": false, "bare_ionisation_energy_eV": 8.02, "bare_electron_affinity_eV": 4.04}, "film": {"formula": "Ca4As2O", "space_group": "I4/mmm", "lattice_lengths_A": [4.53, 4.53, 15.358], "face": "(001)", "cells_in_the_ending": 1, "outer_planes_before_relaxing": "Ca, As at 0.5 Å, Ca₂O at 2.6 Å", "on_the_relaxed_bare_face": "each element's outermost atom lies at a depth of 0.0 Å for Ca, 0.4 Å for As and 2.5 Å for O", "note": "The lattice lengths are the unstrained crystal's, and the bare levels the strained film's.", "hse06_gap_eV": 1.86, "r2scan_rvv10_gap_without_spin_orbit_coupling_eV": 1.55, "spin_orbit_coupling_included": true, "bare_ionisation_energy_eV": 3.84, "bare_electron_affinity_eV": 1.98}, "fit": "4 cells of Ca₄As₂O(001) on 5 of MgV₂O₆(001), with [100] along [100], in 80.1 Å² and 219 atoms; the film is strained by +2.0% and −4.3% in the plane and +0.8% along its normal", "values": {"valence_offset_eV": 3.38, "conduction_offset_eV": 1.26, "work_of_separation_J_per_m2": 1.15, "shortest_distance_across_A": 2.18, "interface_dipole_eV": -0.8, "alignment": "staggered (type II), with the lower conduction edge in MgV₂O₆ and the higher valence edge in Ca₄As₂O"}, "standard_errors": {}, "definitions": {"valence_offset_eV": "The film's valence edge less the substrate's.", "conduction_offset_eV": "The film's conduction edge less the substrate's.", "work_of_separation_J_per_m2": "The energy to part the interface into two relaxed slabs, with the film still strained.", "shortest_distance_across_A": "The shortest distance between an atom of the substrate and one of the film.", "interface_dipole_eV": "How far joining raises the film's levels against the substrate's, from where a common vacuum level puts them."}, "search": ["the learned potential PET-MAD, with D3's dispersion, relaxed 32 placings, and has a work of separation of 1.34 J/m² for this one", "MgV₂O₆ ends, before relaxing and in one cell of its face, in O, V at 0.5 Å, O at 0.9 Å, O at 2.0 Å", "Ca₄As₂O ends, before relaxing and in one cell of its face, in Ca, As at 0.5 Å, Ca₂O at 2.6 Å"], "other_endings": [], "bonding": "shortest distance across 2.18 Å (Ca–O, the film's atom first); contacts within 1.17 times their covalent radii and 0.7 Å of both atoms' shortest: Ca–O 16.2 per nm² at 2.18–2.82 Å, As–V 3.7 per nm² at 2.44–2.69 Å", "structure": {"cell_A": [[0.0, 9.242, 0.0], [-8.672, 4.621, 0.0], [0.0, 0.0, 53.76]], "symbols": "O V O O Mg O O V O O V O O Mg O O V O O V O O Mg O O V O O V O O Mg O O V O O V O O Mg O O V O O V O O Mg O O V O O V O O Mg O O V O O V O O Mg O O V O O V O O Mg O O V O O V O O Mg O O V O O V O O Mg O O V O O V O O Mg O O V O O V O O Mg O O V O O V O O Mg O O V O O V O O Mg O O V O Ca As Ca Ca O As Ca Ca As Ca Ca O As Ca Ca As Ca Ca O As Ca Ca As Ca Ca O As Ca Ca As Ca Ca O As Ca Ca As Ca Ca O As Ca Ca As Ca Ca O As Ca Ca As Ca Ca O As Ca Ca As Ca Ca O As Ca Ca As Ca Ca O As Ca Ca As Ca Ca O As Ca Ca As Ca Ca O As Ca", "substrate_atoms": 135, "positions_from_the_learned_potential_A": [[-5.2, 10.29, 6.88], [-3.47, 10.53, 7.53], [-3.46, 2.84, 8.01], [-3.47, 9.61, 8.93], [-3.47, 3.94, 9.69], [-5.2, 2.8, 10.4], [-5.2, 9.6, 11.43], [-5.2, 11.22, 11.84], [-3.47, 2.22, 12.39], [-5.2, 3.66, 13.13], [-3.47, 3.93, 13.67], [-5.2, 10.18, 14.06], [-3.47, 3.1, 15.13], [-5.2, 11.2, 15.8], [-3.47, 10.07, 16.47], [-5.2, 2.99, 17.53], [-5.2, 4.62, 17.93], [-5.2, 9.5, 18.46], [-3.47, 10.94, 19.21], [-5.19, 11.21, 19.73], [-5.22, 3.57, 20.16], [-5.21, 10.38, 21.21], [-6.91, 9.33, 21.8], [-3.37, 3.52, 22.38], [-3.41, 10.25, 23.74], [-3.04, 2.68, 23.79], [-3.94, 3.31, 24.99], [-3.47, 5.67, 6.88], [-1.73, 5.91, 7.53], [-1.73, 7.46, 8.01], [-1.73, 4.99, 8.93], [-1.74, 8.56, 9.69], [-3.47, 7.42, 10.4], [-3.47, 4.98, 11.43], [-3.47, 6.6, 11.84], [-1.73, 6.85, 12.39], [-3.47, 8.28, 13.13], [-1.73, 8.55, 13.67], [-3.47, 5.56, 14.06], [-1.73, 7.72, 15.13], [-3.47, 6.58, 15.8], [-1.73, 5.45, 16.47], [-3.47, 7.61, 17.53], [-3.47, 9.24, 17.93], [-3.47, 4.88, 18.46], [-1.73, 6.32, 19.21], [-3.49, 6.6, 19.73], [-3.48, 8.21, 20.17], [-3.47, 5.8, 21.21], [-5.15, 4.6, 21.93], [-1.94, 8.08, 22.69], [-1.83, 5.59, 23.9], [-1.83, 7.23, 24.17], [-3.63, 7.57, 24.7], [-1.73, 1.05, 6.88], [-8.67, 5.91, 7.53], [-8.67, 7.46, 8.01], [-8.67, 4.99, 8.93], [-0.0, 3.94, 9.69], [-1.73, 2.8, 10.4], [-1.73, 9.6, 11.43], [-1.73, 1.97, 11.84], [-8.67, 6.85, 12.39], [-1.73, 3.66, 13.13], [-8.67, 8.55, 13.67], [-1.73, 0.94, 14.06], [-8.67, 7.72, 15.13], [-1.73, 1.96, 15.8], [-8.67, 5.45, 16.47], [-1.73, 2.99, 17.53], [-1.73, 4.62, 17.93], [-1.73, 9.5, 18.46], [-0.0, 1.7, 19.21], [-1.74, 1.98, 19.7], [-1.77, 3.6, 20.06], [-1.82, 1.17, 21.2], [-3.6, 9.24, 21.94], [-8.56, 8.02, 21.95], [-8.65, 5.36, 23.4], [-8.57, 7.05, 23.29], [-1.28, 3.06, 24.15], [-8.67, 10.29, 6.88], [-6.93, 10.53, 7.53], [-6.93, 12.08, 8.01], [-6.93, 9.61, 8.93], [-6.94, 3.94, 9.69], [-8.67, 12.05, 10.4], [-8.67, 9.6, 11.43], [-8.67, 11.22, 11.84], [-6.94, 11.47, 12.39], [-0.0, 8.28, 13.13], [-6.94, 3.93, 13.67], [-0.0, 5.56, 14.06], [-6.94, 12.34, 15.13], [-8.67, 11.2, 15.8], [-6.94, 10.07, 16.47], [-8.67, 12.23, 17.53], [-8.67, 13.86, 17.93], [-8.67, 9.5, 18.46], [-6.94, 10.94, 19.21], [-8.67, 11.19, 19.7], [-8.66, 12.83, 20.09], [-0.02, 5.84, 21.23], [-1.75, 4.73, 21.73], [-6.26, 12.56, 23.12], [-7.18, 10.05, 23.8], [-7.02, 11.66, 24.28], [-0.0, 7.61, 24.48], [-6.94, 5.67, 6.88], [-5.2, 5.91, 7.53], [-5.2, 7.46, 8.01], [-5.2, 4.99, 8.93], [-5.21, 8.56, 9.69], [-6.94, 7.42, 10.4], [-6.94, 4.98, 11.43], [-6.94, 6.6, 11.84], [-5.2, 6.85, 12.39], [-6.94, 8.28, 13.13], [-5.2, 8.55, 13.67], [-6.94, 5.56, 14.06], [-5.2, 7.72, 15.13], [-6.94, 6.58, 15.8], [-5.2, 5.45, 16.47], [-6.94, 7.61, 17.53], [-6.94, 9.24, 17.93], [-6.94, 4.88, 18.46], [-5.2, 6.32, 19.21], [-6.93, 6.55, 19.77], [-6.84, 8.18, 20.11], [-6.87, 5.73, 21.23], [-0.42, 9.08, 21.74], [-5.32, 8.23, 22.73], [-5.19, 5.67, 23.76], [-5.36, 7.27, 24.11], [-7.3, 7.45, 24.38], [-8.19, 4.9, 46.88], [-1.69, 2.58, 46.47], [-1.69, 9.51, 44.32], [-8.19, 7.2, 44.35], [-8.19, 4.89, 44.41], [-1.69, 2.58, 42.2], [-8.19, 4.89, 41.67], [-1.69, 2.58, 39.25], [-8.19, 4.89, 38.72], [-8.19, 7.2, 36.59], [-1.69, 9.51, 36.59], [-1.69, 2.58, 36.59], [-3.85, 4.89, 34.46], [-1.69, 2.58, 33.93], [-8.19, 4.89, 31.51], [-1.69, 2.58, 30.98], [-1.67, 9.52, 28.88], [-8.17, 7.19, 28.95], [-8.16, 4.87, 29.17], [-1.63, 2.46, 26.96], [-3.76, 5.33, 25.79], [-8.19, 9.52, 46.88], [-1.69, 7.2, 46.47], [-1.69, 4.89, 44.32], [-8.19, 11.82, 44.35], [-8.19, 9.51, 44.41], [-1.69, 7.2, 42.2], [-8.19, 9.51, 41.67], [-1.69, 7.2, 39.25], [-8.19, 9.51, 38.72], [-8.19, 11.82, 36.59], [-1.69, 4.89, 36.59], [-1.69, 7.2, 36.59], [-3.85, 9.51, 34.46], [-1.69, 7.2, 33.93], [-8.19, 9.51, 31.51], [-1.69, 7.2, 30.98], [-1.68, 4.85, 28.82], [-8.21, 11.81, 28.92], [-8.19, 9.5, 29.19], [-1.68, 7.29, 26.84], [-3.8, 9.61, 25.93], [-3.86, 4.9, 46.88], [-6.02, 7.2, 46.47], [-6.02, 4.89, 44.32], [-3.85, 7.2, 44.35], [-3.85, 4.89, 44.41], [-6.02, 7.2, 42.2], [-3.85, 4.89, 41.67], [-6.02, 7.2, 39.25], [-3.85, 4.89, 38.72], [-3.85, 7.2, 36.59], [-6.02, 4.89, 36.59], [-6.02, 7.2, 36.59], [-8.19, 9.51, 34.46], [-6.02, 7.2, 33.93], [-3.85, 4.89, 31.51], [-6.02, 7.2, 30.98], [-6.02, 4.89, 28.77], [-3.84, 7.22, 28.97], [-3.86, 4.89, 29.08], [-5.91, 7.25, 26.78], [-8.55, 9.17, 25.54], [-3.86, 9.52, 46.88], [-6.02, 11.82, 46.47], [-6.02, 9.51, 44.32], [-3.85, 2.58, 44.35], [-3.85, 9.51, 44.41], [-6.02, 11.82, 42.2], [-3.85, 9.51, 41.67], [-6.02, 11.82, 39.25], [-3.85, 9.51, 38.72], [-3.85, 2.58, 36.59], [-6.02, 9.51, 36.59], [-6.02, 11.82, 36.59], [-8.19, 4.89, 34.46], [-6.02, 11.82, 33.93], [-3.85, 9.51, 31.51], [-6.02, 11.82, 30.98], [-6.05, 9.51, 28.77], [-3.85, 2.58, 28.92], [-3.88, 9.54, 29.09], [-6.24, 11.77, 26.61], [-8.28, 5.04, 25.73]], "relaxed_positions_A": [[-5.2, 10.29, 6.88], [-3.47, 10.53, 7.53], [-3.46, 2.84, 8.01], [-3.47, 9.61, 8.93], [-3.47, 3.94, 9.69], [-5.2, 2.8, 10.4], [-5.2, 9.6, 11.43], [-5.2, 11.22, 11.84], [-3.47, 2.22, 12.39], [-5.2, 3.66, 13.13], [-3.47, 3.93, 13.67], [-5.2, 10.18, 14.06], [-3.47, 3.1, 15.13], [-5.2, 11.2, 15.8], [-3.47, 10.07, 16.47], [-5.2, 2.99, 17.53], [-5.2, 4.62, 17.93], [-5.2, 9.5, 18.46], [-3.47, 10.94, 19.21], [-5.19, 11.21, 19.75], [-5.22, 3.58, 20.17], [-5.22, 10.37, 21.21], [-6.92, 9.29, 21.83], [-3.37, 3.52, 22.36], [-3.53, 10.22, 23.73], [-3.07, 2.62, 23.76], [-3.9, 3.27, 25.0], [-3.47, 5.67, 6.88], [-1.73, 5.91, 7.53], [-1.73, 7.46, 8.01], [-1.73, 4.99, 8.93], [-1.74, 8.56, 9.69], [-3.47, 7.42, 10.4], [-3.47, 4.98, 11.43], [-3.47, 6.6, 11.84], [-1.73, 6.85, 12.39], [-3.47, 8.28, 13.13], [-1.73, 8.55, 13.67], [-3.47, 5.56, 14.06], [-1.73, 7.72, 15.13], [-3.47, 6.58, 15.8], [-1.73, 5.45, 16.47], [-3.47, 7.61, 17.53], [-3.47, 9.24, 17.93], [-3.47, 4.88, 18.46], [-1.73, 6.32, 19.21], [-3.49, 6.6, 19.74], [-3.48, 8.22, 20.17], [-3.47, 5.81, 21.22], [-5.14, 4.6, 21.96], [-2.05, 8.05, 22.73], [-1.82, 5.55, 23.92], [-1.81, 7.19, 24.22], [-3.67, 7.55, 24.66], [-1.73, 1.05, 6.88], [-8.67, 5.91, 7.53], [-8.67, 7.46, 8.01], [-8.67, 4.99, 8.93], [-0.0, 3.94, 9.69], [-1.73, 2.8, 10.4], [-1.73, 9.6, 11.43], [-1.73, 1.97, 11.84], [-8.67, 6.85, 12.39], [-1.73, 3.66, 13.13], [-8.67, 8.55, 13.67], [-1.73, 0.94, 14.06], [-8.67, 7.72, 15.13], [-1.73, 1.96, 15.8], [-8.67, 5.45, 16.47], [-1.73, 2.99, 17.53], [-1.73, 4.62, 17.93], [-1.73, 9.5, 18.46], [0.0, 1.7, 19.21], [-1.74, 1.98, 19.73], [-1.77, 3.61, 20.07], [-1.82, 1.18, 21.22], [-3.68, 9.14, 22.0], [-8.6, 8.07, 21.97], [-8.6, 5.31, 23.31], [-8.59, 7.01, 23.26], [-1.32, 2.93, 24.15], [-8.67, 10.29, 6.88], [-6.93, 10.53, 7.53], [-6.93, 12.08, 8.01], [-6.93, 9.61, 8.93], [-6.94, 3.94, 9.69], [-8.67, 12.05, 10.4], [-8.67, 9.6, 11.43], [-8.67, 11.22, 11.84], [-6.94, 11.47, 12.39], [0.0, 8.28, 13.13], [-6.94, 3.93, 13.67], [0.0, 5.56, 14.06], [-6.94, 12.34, 15.13], [-8.67, 11.2, 15.8], [-6.94, 10.07, 16.47], [-8.67, 12.23, 17.53], [-8.67, 13.86, 17.93], [-8.67, 9.5, 18.46], [-6.94, 10.94, 19.21], [-8.67, 11.21, 19.71], [-8.67, 12.85, 20.08], [-0.03, 5.88, 21.24], [-1.74, 4.71, 21.79], [-6.26, 12.53, 23.07], [-7.21, 10.02, 23.77], [-7.02, 11.63, 24.22], [-0.01, 7.6, 24.37], [-6.94, 5.67, 6.88], [-5.2, 5.91, 7.53], [-5.2, 7.46, 8.01], [-5.2, 4.99, 8.93], [-5.21, 8.56, 9.69], [-6.94, 7.42, 10.4], [-6.94, 4.98, 11.43], [-6.94, 6.6, 11.84], [-5.2, 6.85, 12.39], [-6.94, 8.28, 13.13], [-5.2, 8.55, 13.67], [-6.94, 5.56, 14.06], [-5.2, 7.72, 15.13], [-6.94, 6.58, 15.8], [-5.2, 5.45, 16.47], [-6.94, 7.61, 17.53], [-6.94, 9.24, 17.93], [-6.94, 4.88, 18.46], [-5.2, 6.32, 19.21], [-6.92, 6.58, 19.78], [-6.86, 8.22, 20.09], [-6.8, 5.8, 21.24], [-0.56, 8.95, 21.79], [-5.4, 8.17, 22.73], [-5.18, 5.61, 23.82], [-5.35, 7.22, 24.15], [-7.34, 7.38, 24.38], [-8.18, 4.9, 46.89], [-1.68, 2.58, 46.48], [-1.68, 9.51, 44.33], [-8.18, 7.2, 44.36], [-8.18, 4.89, 44.42], [-1.68, 2.58, 42.21], [-8.18, 4.89, 41.68], [-1.68, 2.58, 39.26], [-8.18, 4.89, 38.73], [-8.18, 7.2, 36.6], [-1.68, 9.52, 36.6], [-1.68, 2.58, 36.6], [-3.85, 4.89, 34.47], [-1.68, 2.58, 33.94], [-8.18, 4.89, 31.52], [-1.68, 2.58, 30.99], [-1.66, 9.54, 28.89], [-8.17, 7.19, 28.98], [-8.15, 4.87, 29.18], [-1.6, 2.46, 26.99], [-3.75, 5.28, 25.83], [-8.18, 9.52, 46.89], [-1.68, 7.2, 46.48], [-1.68, 4.89, 44.33], [-8.18, 11.83, 44.36], [-8.18, 9.51, 44.42], [-1.68, 7.2, 42.21], [-8.18, 9.51, 41.68], [-1.68, 7.2, 39.26], [-8.18, 9.52, 38.73], [-8.18, 11.83, 36.6], [-1.68, 4.89, 36.6], [-1.68, 7.2, 36.6], [-3.85, 9.51, 34.47], [-1.68, 7.2, 33.94], [-8.18, 9.51, 31.52], [-1.68, 7.2, 30.99], [-1.66, 4.83, 28.83], [-8.21, 11.81, 28.96], [-8.19, 9.51, 29.19], [-1.66, 7.31, 26.82], [-3.77, 9.59, 25.96], [-3.85, 4.9, 46.89], [-6.02, 7.2, 46.48], [-6.01, 4.89, 44.33], [-3.85, 7.2, 44.36], [-3.85, 4.89, 44.42], [-6.01, 7.2, 42.21], [-3.85, 4.89, 41.68], [-6.01, 7.2, 39.26], [-3.85, 4.89, 38.73], [-3.85, 7.2, 36.6], [-6.01, 4.89, 36.6], [-6.01, 7.2, 36.6], [-8.18, 9.51, 34.47], [-6.01, 7.2, 33.94], [-3.85, 4.89, 31.52], [-6.01, 7.2, 30.99], [-6.02, 4.88, 28.78], [-3.84, 7.22, 28.98], [-3.85, 4.9, 29.04], [-5.92, 7.26, 26.79], [-8.49, 9.1, 25.58], [-3.85, 9.52, 46.89], [-6.02, 11.82, 46.48], [-6.01, 9.51, 44.33], [-3.85, 2.58, 44.36], [-3.85, 9.51, 44.42], [-6.01, 11.83, 42.21], [-3.85, 9.51, 41.68], [-6.01, 11.83, 39.26], [-3.85, 9.52, 38.73], [-3.85, 2.58, 36.6], [-6.01, 9.52, 36.6], [-6.01, 11.83, 36.6], [-8.18, 4.89, 34.47], [-6.01, 11.82, 33.94], [-3.85, 9.51, 31.52], [-6.01, 11.83, 30.99], [-6.05, 9.52, 28.79], [-3.82, 2.58, 28.94], [-3.87, 9.54, 29.05], [-6.32, 11.75, 26.56], [-8.26, 5.05, 25.68]], "largest_force_eV_per_A": 0.077}, "notes_on_the_results": {"warnings": ["The slab of Ca₄As₂O carries a field, by which its levels are put 0.28 eV higher at the interface than in its middle. The values are less sure for that.", "The joined cell has rearranged, moving an atom of O in MgV₂O₆ by 1.4 Å, and another search could end elsewhere.", "The crystals have begun to react or mix, and the values include that. These atoms have lost at least half of their shortest bonds to their own crystal, and are bonded to the other: 1 O of MgV₂O₆ (from V to Ca) and 2 Ca of Ca₄As₂O (from O to O)."]}, "run_times": ["structure search with the learned potential PET-MAD and D3 (219 atoms): 600 s on 16 vCPUs (AMD EPYC).", "r²SCAN+rVV10 potentials and edges of a bulk crystal in our DFT code, 2 runs (7 to 9 atoms): 5 to 6 s each on 16 vCPUs (AMD EPYC).", "HSE06 band edges of a bulk crystal in our DFT code, 2 runs (7 to 9 atoms): 9 to 11 s each on 16 vCPUs (AMD EPYC, Intel Xeon).", "r²SCAN+rVV10 relaxation of a slab in our DFT code, 3 runs (84 to 219 atoms): 66 to 905 s each on 16 vCPUs (AMD EPYC, Intel Xeon).", "r²SCAN+rVV10 single point of a slab in our DFT code (219 atoms): 323 s on 60 vCPUs (AMD EPYC).", "r²SCAN+rVV10 single point of a slab in our DFT code, 2 runs (84 to 135 atoms): 168 to 181 s each on 16 vCPUs (AMD EPYC)."]}